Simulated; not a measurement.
{"series": "Ordered monolayers: R = dodecyl; bare RuO₂(110); 3.40 molecules per nm²", "what_changes": "the head", "about": "These values are gathered from the members' own records, and the series may have further members that aren't given here. A pair of members is compared in the methods that have both. The methods disagree on it if two put it in opposite orders, each by more than any stated margin, and it's otherwise too close to tell if one is within that margin. Signs are counted likewise. A percentage is null where the mean size is within the margin. Agreement between methods doesn't show that they're right.", "quantities": [{"quantity": "the energy of the equation, per molecule, in eV", "methods_and_checks": ["Plane-wave PAW DFT in VASP 6.6.1, at 0 K with no vibrations. rev-vdW-DF2 relaxed the structures, and r²SCAN+rVV10, optB88-vdW and BEEF-vdW are single points on those. These calculations missed our marks against measured monolayers, as their changes of work function are off by 69 to 87%, mostly too negative, and their energies are unchecked. A second, harder search of 55 random layers found a packing over 0.1 eV lower for 3 of them, by up to 0.3 eV (16%). It moved their changes of work function, which depend strongly on the packing, by about 0.14 eV (12%) on average, and by up to 1.6 eV."], "members": [{"member": "R–COOH → RCOO* + H*", "note": "A run with spin in rev-vdW-DF2, on the relaxations' k-points, kept 1.8 μB a cell, which the values leave out.", "rev-vdW-DF2": -3.27, "r²SCAN+rVV10": -3.46, "optB88-vdW": -3.77, "BEEF-vdW": -2.71}, {"member": "R–NH₂ → RNH₂*", "note": "A run with spin in rev-vdW-DF2, on the relaxations' k-points, kept 1.6 μB a cell, which the values leave out.", "rev-vdW-DF2": -2.82, "r²SCAN+rVV10": -2.97, "optB88-vdW": -3.3, "BEEF-vdW": -2.11}, {"member": "R–OH → RO* + H*", "note": "A run with spin in rev-vdW-DF2, on the relaxations' k-points, kept 1.0 μB a cell, which the values leave out.", "rev-vdW-DF2": -2.58, "r²SCAN+rVV10": -2.76, "optB88-vdW": -3.05, "BEEF-vdW": -1.97}, {"member": "R–PO(OH)₂ → RPO₃H* + H*", "note": "A proton has passed between the cell's heads, which hold 0 and 2 acidic H, so the equation gives only their average form. A run with spin in rev-vdW-DF2, on the relaxations' k-points, kept 1.3 μB a cell, which the values leave out.", "rev-vdW-DF2": -3.92, "r²SCAN+rVV10": -4.19, "optB88-vdW": -4.45, "BEEF-vdW": -3.1}, {"member": "R–SH → RS* + H*", "note": "A run with spin in rev-vdW-DF2, on the relaxations' k-points, kept 0.8 μB a cell, which the values leave out.", "rev-vdW-DF2": -2.98, "r²SCAN+rVV10": -3.16, "optB88-vdW": -3.41, "BEEF-vdW": -2.34}, {"member": "R–SO₃H → RSO₃* + H*", "note": "A run with spin in rev-vdW-DF2, on the relaxations' k-points, kept 1.8 μB a cell, which the values leave out.", "rev-vdW-DF2": -3.43, "r²SCAN+rVV10": -3.73, "optB88-vdW": -4.0, "BEEF-vdW": -2.77}], "agreement": {"margin": 0.1, "all methods": {"on_each_member's_sign": {"agree": 6, "disagree": 0}, "on_each_pair's_order": {"agree": 14, "disagree": 0, "too_close_to_tell": 1}}, "r²SCAN+rVV10 against rev-vdW-DF2": {"on_each_member's_sign": {"agree": 6, "disagree": 0}, "on_each_pair's_order": {"agree": 15, "disagree": 0}, "mean_difference": -0.212, "mean_absolute_difference_as_percent_of_the_mean_size": 6.7, "mean_absolute_difference_in_changes_between_members_as_percent_of_their_mean_size": 11.7}, "optB88-vdW against rev-vdW-DF2": {"on_each_member's_sign": {"agree": 6, "disagree": 0}, "on_each_pair's_order": {"agree": 15, "disagree": 0}, "mean_difference": -0.497, "mean_absolute_difference_as_percent_of_the_mean_size": 15.7, "mean_absolute_difference_in_changes_between_members_as_percent_of_their_mean_size": 10.2}, "BEEF-vdW against rev-vdW-DF2": {"on_each_member's_sign": {"agree": 6, "disagree": 0}, "on_each_pair's_order": {"agree": 14, "disagree": 0, "too_close_to_tell": 1}, "mean_difference": 0.667, "mean_absolute_difference_as_percent_of_the_mean_size": 21.1, "mean_absolute_difference_in_changes_between_members_as_percent_of_their_mean_size": 18.4}}}, {"quantity": "the change of work function, in eV", "methods_and_checks": ["Plane-wave PAW DFT in VASP 6.6.1, at 0 K with no vibrations. rev-vdW-DF2 relaxed the structures, and r²SCAN+rVV10, optB88-vdW and BEEF-vdW are single points on those. These calculations missed our marks against measured monolayers, as their changes of work function are off by 69 to 87%, mostly too negative, and their energies are unchecked. A second, harder search of 55 random layers found a packing over 0.1 eV lower for 3 of them, by up to 0.3 eV (16%). It moved their changes of work function, which depend strongly on the packing, by about 0.14 eV (12%) on average, and by up to 1.6 eV."], "members": [{"member": "R–COOH → RCOO* + H*", "note": "A run with spin in rev-vdW-DF2, on the relaxations' k-points, kept 1.8 μB a cell, which the values leave out.", "rev-vdW-DF2": -0.87, "r²SCAN+rVV10": -0.76, "optB88-vdW": -0.84, "BEEF-vdW": -0.74}, {"member": "R–NH₂ → RNH₂*", "note": "A run with spin in rev-vdW-DF2, on the relaxations' k-points, kept 1.6 μB a cell, which the values leave out.", "rev-vdW-DF2": -1.91, "r²SCAN+rVV10": -1.85, "optB88-vdW": -1.9, "BEEF-vdW": -1.87}, {"member": "R–OH → RO* + H*", "note": "A run with spin in rev-vdW-DF2, on the relaxations' k-points, kept 1.0 μB a cell, which the values leave out.", "rev-vdW-DF2": -0.68, "r²SCAN+rVV10": -0.58, "optB88-vdW": -0.66, "BEEF-vdW": -0.58}, {"member": "R–PO(OH)₂ → RPO₃H* + H*", "note": "A proton has passed between the cell's heads, which hold 0 and 2 acidic H, so the equation gives only their average form. A run with spin in rev-vdW-DF2, on the relaxations' k-points, kept 1.3 μB a cell, which the values leave out.", "rev-vdW-DF2": -0.44, "r²SCAN+rVV10": -0.29, "optB88-vdW": -0.42, "BEEF-vdW": -0.33}, {"member": "R–SH → RS* + H*", "note": "A run with spin in rev-vdW-DF2, on the relaxations' k-points, kept 0.8 μB a cell, which the values leave out.", "rev-vdW-DF2": -0.89, "r²SCAN+rVV10": -0.8, "optB88-vdW": -0.88, "BEEF-vdW": -0.81}, {"member": "R–SO₃H → RSO₃* + H*", "note": "A run with spin in rev-vdW-DF2, on the relaxations' k-points, kept 1.8 μB a cell, which the values leave out.", "rev-vdW-DF2": -0.14, "r²SCAN+rVV10": 0.02, "optB88-vdW": -0.11, "BEEF-vdW": 0.0}], "agreement": {"margin": 0.3, "all methods": {"on_each_member's_sign": {"agree": 4, "disagree": 0, "too_close_to_tell": 2}, "on_each_pair's_order": {"agree": 10, "disagree": 0, "too_close_to_tell": 5}}, "r²SCAN+rVV10 against rev-vdW-DF2": {"on_each_member's_sign": {"agree": 4, "disagree": 0, "too_close_to_tell": 2}, "on_each_pair's_order": {"agree": 10, "disagree": 0, "too_close_to_tell": 5}, "mean_difference": 0.112, "mean_absolute_difference_as_percent_of_the_mean_size": 13.6, "mean_absolute_difference_in_changes_between_members_as_percent_of_their_mean_size": 6.6}, "optB88-vdW against rev-vdW-DF2": {"on_each_member's_sign": {"agree": 5, "disagree": 0, "too_close_to_tell": 1}, "on_each_pair's_order": {"agree": 10, "disagree": 0, "too_close_to_tell": 5}, "mean_difference": 0.02, "mean_absolute_difference_as_percent_of_the_mean_size": 2.4, "mean_absolute_difference_in_changes_between_members_as_percent_of_their_mean_size": 1.5}, "BEEF-vdW against rev-vdW-DF2": {"on_each_member's_sign": {"agree": 5, "disagree": 0, "too_close_to_tell": 1}, "on_each_pair's_order": {"agree": 10, "disagree": 0, "too_close_to_tell": 5}, "mean_difference": 0.1, "mean_absolute_difference_as_percent_of_the_mean_size": 12.2, "mean_absolute_difference_in_changes_between_members_as_percent_of_their_mean_size": 6.4}}}]}